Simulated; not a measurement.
{"material": "Pmmn Cu₃Sn(021) on P-3m1 SbTe(0001)", "family": "metals on semiconductors and insulators", "design": {"substrate": "SbTe", "film": "Cu3Sn", "fit": 1}, "method": "Our DFT code. r²SCAN+rVV10 with PAW at 480 eV and a dipole correction, on two stoichiometric slabs that meet at one interface, in vacuum. A metal's slab is about 12 Å thick, and another's about 18 to 22 Å, or less in the densest crystals. The learned potential PET-MAD, with D3, thins the strained film, relaxes each slab's far face, and searches the placings of a few stored endings. It moves a magnetic metal, and some other magnets, only as a whole, and those thin as a usual metal does. For up to three pairs of endings, DFT then relaxes up to 6 Å on each side of the interface, with the rest of the film rigid, and the same atoms of each slab alone. The values are those of the pair with the highest work of separation less the cost of its two cuts, which is the potential's less what the bare slabs gain in DFT. Band edges are the unstrained bulk crystals' in HSE06, plus spin–orbit shifts from r²SCAN in VASP where an element is as heavy as Cu (in a magnet, only with Se, Br, Te or I). They are lined up by the atoms' potentials in each slab's middle, and followed to the interface along any field there. Where a metal's carriers enter r²SCAN's own bands, they are read just behind the relaxed atoms. The crystals were relaxed once beforehand in VASP's r²SCAN+rVV10, and PET-MAD ranked their faces.", "check_against_measurements": {"summary": "The barriers were compared with published measurements on 249 pairs, whatever face was measured and with a pair's two barriers related by its measured gap, and were 0.45 eV off for electrons and 0.53 for holes (root mean square), with the largest misses on wide gaps. Their differences between two substrates under one metal beat predicting none, though for electrons only narrowly without the gaps of over 5 eV, but those between two metals on one substrate didn't: they were 0.44 eV off against 0.38, though 70% of those measured at 0.2 eV or more had the right sign. The works were compared with those of 62 pairs, mostly from liquid drops on ceramics or glass and then raised by 28% (the median by which the solid metals' calculated surface energies exceed their liquids' measured surface tensions), and were 0.76 J/m² too high on average, most of all on nitrides, SiC and diamond, and their differences were worse than predicting none (1.04 against 0.54 J/m²). The dipole is unchecked. Where two metals' barriers were calculated to differ by 0.65 eV or more, the measured difference was typically a third of that, so a ranking of metals is the calculation's, and may not hold in real contacts. The 25 electron barriers that were calculated at 0.6 eV or less, with 1.5 eV or more for holes, were 0.5 eV too low on average. About a fifth of the library was added after this comparison: most of its magnets, ordered alloys and semimetals, every crystal of over 24 atoms, and those with Pr, Nd or a noble gas. Eleven electron barriers with those metals, seven of them Cr's, were then 0.77 eV off, or 0.43 without Cr on BN, which was 2.2 eV too low. Three more were stopped unfinished.", "properties": {"electron barrier": {"bar": "missed, with an error in a change of substrate of 0.63 eV, against a bar of 0.40 and 1.31 for predicting no change", "least_change_taken_as_resolved": "0.65 eV"}, "hole barrier": {"bar": "missed, with an error in a change of substrate of 0.80 eV, against a bar of 0.40 and 1.71 for predicting no change", "least_change_taken_as_resolved": "0.8 eV"}}, "failed": {"a barrier's change between two metals on one substrate": "an error of 0.44 eV, against a bar of 0.40 and 0.38 for predicting no change", "work of separation": "an error in a change of 1.04 J/m², against a bar of 0.45 and 0.54 for predicting no change"}}, "known_limit": "Against measurements of liquid metals on crystals with a gap, this method's works of separation did worse than predicting no change. They are those of ideal, clean faces, and can be many times the measured ones, above all on diamond, SiC and nitrides.", "no_result": "The band edges of bulk SbTe couldn't be calculated, so no DFT was run on the interface. The electrons did not reach self-consistency.", "run_times": ["structure search with the learned potential PET-MAD and D3 (152 atoms): 219 s on 16 vCPUs (AMD EPYC).", "r²SCAN+rVV10 potentials and edges of a bulk crystal in our DFT code (12 atoms): 6 s on 16 vCPUs (AMD EPYC).", "HSE06 band edges of a bulk crystal in our DFT code (12 atoms): 38 s on 16 vCPUs (AMD EPYC).", "a step, with no result: 763 s on 16 vCPUs (AMD EPYC)."]}